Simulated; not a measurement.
{"series": "Pairs of Be on a site of C with a defect on a site of C in diamond, at the charge -2", "what_changes": "the partner", "about": "These values are gathered from the members' own records, and the series may have further members that aren't given here. A pair of members is compared in the methods that have both. The methods disagree on it if two put it in opposite orders, each by more than any stated margin, and it's otherwise too close to tell if one is within that margin. Signs are counted likewise. A percentage is null where the mean size is within the margin. Agreement between methods doesn't show that they're right.", "quantities": [{"quantity": "the relaxation volume with the Fermi level tied to the valence band's edge, in Å³", "methods_and_checks": ["Plane-wave PAW DFT, from supercells' stresses, with each method on its own lattice. Against measurements, and as a share of their mean size, HSE06 missed the volumes of 12 dopants in Si, Ge, GaAs and diamond by 20% on average, the pressure shifts of 16 levels in Si, Ge, GaAs and InP by 19%, and the traceless dipoles of 6 defects in Si and diamond by 26%, with every clear sign right. Most of those levels' shifts are largely the band's own. No other host was checked, and so no oxide or nitride."], "members": [{"member": "B on a site of C", "note": "In the search this pair lay above its separated parts at every Fermi level, so it isn't bound, and would last only while they can't move.", "HSE06": 5.9, "DD-r²SCAN": 5.9, "r²SCAN": 5.9}, {"member": "Be on a site of C", "HSE06": 7.6, "DD-r²SCAN": 7.6, "r²SCAN": 7.7}, {"member": "Ge on a site of C", "note": "In the search this pair lay above its separated parts at every Fermi level, so it isn't bound, and would last only while they can't move.", "HSE06": 14.2, "DD-r²SCAN": 14.3, "r²SCAN": 14.5}, {"member": "Mg on a site of C", "HSE06": 11.2, "DD-r²SCAN": 11.2, "r²SCAN": 11.4}, {"member": "O on a site of C", "HSE06": 6.1, "DD-r²SCAN": 6.2, "r²SCAN": 6.3}, {"member": "Si on a site of C", "note": "In the search this pair lay above its separated parts at every Fermi level, so it isn't bound, and would last only while they can't move.", "HSE06": 12.5, "DD-r²SCAN": 12.6, "r²SCAN": 12.8}, {"member": "a vacancy of C", "HSE06": 1.8, "DD-r²SCAN": 2.0, "r²SCAN": 1.8, "HSEsol": 1.6}], "agreement": {"margin": 0.7, "all methods": {"on_each_member's_sign": {"agree": 7, "disagree": 0}, "on_each_pair's_order": {"agree": 20, "disagree": 0, "too_close_to_tell": 1}}, "DD-r²SCAN against HSE06": {"on_each_member's_sign": {"agree": 7, "disagree": 0}, "on_each_pair's_order": {"agree": 20, "disagree": 0, "too_close_to_tell": 1}, "mean_difference": 0.0714, "mean_absolute_difference_as_percent_of_the_mean_size": 0.8, "mean_absolute_difference_in_changes_between_members_as_percent_of_their_mean_size": 1.6}, "r²SCAN against HSE06": {"on_each_member's_sign": {"agree": 7, "disagree": 0}, "on_each_pair's_order": {"agree": 20, "disagree": 0, "too_close_to_tell": 1}, "mean_difference": 0.157, "mean_absolute_difference_as_percent_of_the_mean_size": 1.9, "mean_absolute_difference_in_changes_between_members_as_percent_of_their_mean_size": 2.9}}}]}